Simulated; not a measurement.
{"series": "Adsorption of compounds of Zr on amorphous InGaZnO₄ with 6.9 OH per nm²", "what_changes": "the ligands", "about": "These values are gathered from the members' own records, and the series may have further members that aren't given here. A pair of members is compared in the methods that have both. The methods disagree on it if two put it in opposite orders, each by more than any stated margin, and it's otherwise too close to tell if one is within that margin. Signs are counted likewise. A percentage is null where the mean size is within the margin. Agreement between methods doesn't show that they're right.", "quantities": [{"quantity": "adsorption energy, in eV", "methods_and_checks": ["Plane-wave PAW DFT, with one adsorbate in a periodic slab's cell. A learned potential proposed the poses, r²SCAN+rVV10 relaxed the best, and the other functionals took its lowest structure, which they relaxed again on metals and left as it was elsewhere, so another form may be lower in them. Each value is for the lowest structure found in which the adsorbate stays whole, counted from the clean slab and the free adsorbate, and is negative for binding. A member that reacted in every start, or in effect in its lowest structure, is missing. Reactions weren't searched for and no barrier was calculated, so a member with no remark on a lower product may be only metastable too. Members can also differ in their cell, as each one's coverage shows, and unlike surfaces in their slab's thickness and in how fully they're ended."], "members": [{"member": "ZrCl4", "note": "0.9 per nm²; Zr bonded to the surface's O at 1.92 Å, hydrogen-bonded, with 1 Zr–Cl bond much stretched, with 3 Zn–O and 1 O–H bonds of the slab opened, reaching below the outermost atoms; counted from a metastable form of the clean slab; its class is unchecked against measurements; its own record has a doubt", "r²SCAN+rVV10": -3.3, "rev-vdW-DF2": -2.8, "RPBE-D3": -2.63, "HSE06-D3": -3.42, "ωB97M-V": -3.43}, {"member": "Zr(NMe2)4", "note": "0.9 per nm²; Zr bonded to the surface's O at 2.20 Å, hydrogen-bonded; counted from a metastable form of the clean slab; the search also met a lower product of a reaction, at -3.76 eV in r²SCAN+rVV10; its class is unchecked against measurements", "r²SCAN+rVV10": -2.77, "rev-vdW-DF2": -2.33, "RPBE-D3": -2.46, "HSE06-D3": -2.69, "ωB97M-V": -2.74}, {"member": "ZrCp(NMe2)3", "note": "0.9 per nm²; Zr bonded to the surface's O at 2.17 Å, hydrogen-bonded; counted from a metastable form of the clean slab; its class is unchecked against measurements", "r²SCAN+rVV10": -2.58, "rev-vdW-DF2": -2.18, "RPBE-D3": -2.27, "HSE06-D3": -2.51, "ωB97M-V": -2.67}, {"member": "Zr(NEtMe)4", "note": "0.4 per nm²; Zr bonded to the surface's O at 2.22 Å, hydrogen-bonded; counted from a metastable form of the clean slab; the search also met a lower product of a reaction, at -3.73 eV in r²SCAN+rVV10; its class is unchecked against measurements", "r²SCAN+rVV10": -2.62, "rev-vdW-DF2": -2.16, "RPBE-D3": -2.31, "HSE06-D3": -2.55, "ωB97M-V": -2.63}], "agreement": {"margin": 0.05, "all methods": {"on_each_member's_sign": {"agree": 4, "disagree": 0}, "on_each_pair's_order": {"agree": 5, "disagree": 0, "too_close_to_tell": 1}}, "rev-vdW-DF2 against r²SCAN+rVV10": {"on_each_member's_sign": {"agree": 4, "disagree": 0}, "on_each_pair's_order": {"agree": 5, "disagree": 0, "too_close_to_tell": 1}, "mean_difference": 0.45, "mean_absolute_difference_as_percent_of_the_mean_size": 16.0, "mean_absolute_difference_in_changes_between_members_as_percent_of_their_mean_size": 13.9}, "RPBE-D3 against r²SCAN+rVV10": {"on_each_member's_sign": {"agree": 4, "disagree": 0}, "on_each_pair's_order": {"agree": 5, "disagree": 0, "too_close_to_tell": 1}, "mean_difference": 0.4, "mean_absolute_difference_as_percent_of_the_mean_size": 14.2, "mean_absolute_difference_in_changes_between_members_as_percent_of_their_mean_size": 46.8}, "HSE06-D3 against r²SCAN+rVV10": {"on_each_member's_sign": {"agree": 4, "disagree": 0}, "on_each_pair's_order": {"agree": 5, "disagree": 0, "too_close_to_tell": 1}, "mean_difference": 0.025, "mean_absolute_difference_as_percent_of_the_mean_size": 3.0, "mean_absolute_difference_in_changes_between_members_as_percent_of_their_mean_size": 26.0}, "ωB97M-V against r²SCAN+rVV10": {"on_each_member's_sign": {"agree": 4, "disagree": 0}, "on_each_pair's_order": {"agree": 5, "disagree": 0, "too_close_to_tell": 1}, "mean_difference": -0.05, "mean_absolute_difference_as_percent_of_the_mean_size": 2.3, "mean_absolute_difference_in_changes_between_members_as_percent_of_their_mean_size": 24.2}}}]}